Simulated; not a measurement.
{"material": "P6/mmm LaZn₅(10-10) on Cmc2₁ SrBi₂Ta₂O₉(110)", "family": "metals on semiconductors and insulators", "design": {"substrate": "SrBi2Ta2O9", "film": "LaZn5", "fit": 1}, "method": "One abrupt interface between two stoichiometric slabs in vacuum, at 0 K, with the film strained to the substrate. Indices are on the axes of each space group's standard setting. Each crystal was relaxed beforehand in r²SCAN+rVV10 in VASP. The learned potential PET-MAD ranked its faces and endings, and with D3 chose the arrangement, and but for magnetic metals and some other magnets set the film's thinning and inner displacements and each slab's far face, which DFT holds as they are. r²SCAN+rVV10 in our DFT code (PAW, 480 eV, dipole correction) relaxed up to 6 Å on each side of the interface, and the same atoms of each slab alone, for up to three pairs of endings. The values are those of the pair with the highest work of separation less the cost of its two cuts, which is the potential's less what the bare slabs gain in DFT. Band edges are those of the unstrained bulk crystals in HSE06, plus any spin–orbit shift from r²SCAN in VASP, lined up by the atoms' potentials in each slab's middle, and followed to the interface along any field there.", "check_against_measurements": {"summary": "The barriers were compared with published measurements on 249 pairs, whatever face was measured and with a pair's two barriers related by its measured gap, and were 0.45 eV off for electrons and 0.53 for holes (root mean square), with the largest misses on wide gaps. Their differences between two substrates under one metal beat predicting none, though for electrons only narrowly without the gaps of over 5 eV, but those between two metals on one substrate didn't: they were 0.44 eV off against 0.38, though 70% of those measured at 0.2 eV or more had the right sign. The works were compared with those of 62 pairs, mostly from liquid drops on ceramics or glass and then raised by 28% (the median by which the solid metals' calculated surface energies exceed their liquids' measured surface tensions), and were 0.76 J/m² too high on average, most of all on nitrides, SiC and diamond, and their differences were worse than predicting none (1.04 against 0.54 J/m²). The dipole is unchecked. Where two metals' barriers were calculated to differ by 0.65 eV or more, the measured difference was typically a third of that, so a ranking of metals is the calculation's, and may not hold in real contacts. The 25 electron barriers that were calculated at 0.6 eV or less, with 1.5 eV or more for holes, were 0.5 eV too low on average. About a fifth of the library was added after this comparison: most of its magnets, ordered alloys and semimetals, every crystal of over 24 atoms, and those with Pr, Nd or a noble gas. Eleven electron barriers with those metals, seven of them Cr's, were then 0.77 eV off, or 0.43 without Cr on BN, which was 2.2 eV too low. Three more were stopped unfinished.", "properties": {"electron barrier": {"bar": "missed, with an error in a change of substrate of 0.63 eV, against a bar of 0.40 and 1.31 for predicting no change", "least_change_taken_as_resolved": "0.65 eV"}, "hole barrier": {"bar": "missed, with an error in a change of substrate of 0.80 eV, against a bar of 0.40 and 1.71 for predicting no change", "least_change_taken_as_resolved": "0.8 eV"}}, "failed": {"a barrier's change between two metals on one substrate": "an error of 0.44 eV, against a bar of 0.40 and 0.38 for predicting no change", "work of separation": "an error in a change of 1.04 J/m², against a bar of 0.45 and 0.54 for predicting no change"}}, "known_limit": "Against measurements of liquid metals on crystals with a gap, this method's works of separation did worse than predicting no change. They are those of ideal, clean faces, and can be many times the measured ones, above all on diamond, SiC and nitrides. Our DFT code often warns that a k-mesh, which is shifted off Γ, lacks the crystal's symmetry. For 107 bulk crystals with that warning, the HSE06 gaps were within 0.1 eV of VASP's. Its effect on the slabs is untested.", "warnings": ["Only those faces of SrBi₂Ta₂O₉ that have small cells were tried, so it may have one of lower energy.", "Nothing tests how far the two crystals would react in time, or whether this interface could be grown. Other faces, endings or oxygen contents can give very different values."], "caution": "Some of these results are doubtful; see the notes after them.", "substrate": {"formula": "SrBi2Ta2O9", "space_group": "Cmc2_1", "lattice_lengths_A": [24.755, 5.533, 5.518], "face": "(110)", "cells_in_the_ending": 1, "outer_planes_before_relaxing": "BiO, O at 0.4 Å, O at 0.7 Å, Ta at 1.2 Å (the cut goes through a plane of BiO₃, and leaves it partly filled, with BiO)", "on_the_relaxed_bare_face": "each element's outermost atom lies at a depth of 0.0 Å for O, 0.4 Å for Bi, 1.3 Å for Sr and 1.3 Å for Ta", "hse06_gap_eV": 3.74, "r2scan_rvv10_gap_without_spin_orbit_coupling_eV": 2.9, "spin_orbit_coupling_included": true, "bare_ionisation_energy_eV": 6.86, "bare_electron_affinity_eV": 3.12}, "film": {"formula": "LaZn5", "space_group": "P6/mmm", "lattice_lengths_A": [5.41, 5.41, 4.183], "face": "(10-10)", "cells_in_the_ending": 1, "outer_planes_before_relaxing": "Zn, LaZn at 1.6 Å", "on_the_relaxed_bare_face": "each element's outermost atom lies at a depth of 0.0 Å for Zn and 1.4 Å for La", "note": "The lattice lengths are the unstrained crystal's, and the bare levels the strained film's.", "bare_work_function_eV": 4.09}, "fit": "3 cells of LaZn₅(10-10) on 1 of SrBi₂Ta₂O₉(110), with [1-210] along [001], in 70.0 Å² and 166 atoms; the film is strained by +2.0% and +1.1% in the plane and −1.3% along its normal", "values": {"electron_barrier_eV": 0.08, "hole_barrier_eV": 3.66, "work_of_separation_J_per_m2": 2.37, "shortest_distance_across_A": 2.01, "interface_dipole_eV": 0.89}, "standard_errors": {"electron_barrier_eV": 0.2, "hole_barrier_eV": 0.2, "interface_dipole_eV": 0.2}, "definitions": {"electron_barrier_eV": "The substrate's conduction edge less the Fermi level.", "hole_barrier_eV": "The Fermi level less the substrate's valence edge.", "work_of_separation_J_per_m2": "The energy to part the interface into two relaxed slabs, with the film still strained.", "shortest_distance_across_A": "The shortest distance between an atom of the substrate and one of the film.", "interface_dipole_eV": "How far joining raises the film's levels against the substrate's, from where a common vacuum level puts them.", "standard_errors": "Rough allowances for tied endings, a field in a slab, charge in r²SCAN's bands or a semimetal's gap on the k-mesh. They aren't statistical, and leave out the method's own error."}, "search": ["the learned potential PET-MAD, with D3's dispersion, relaxed 72 placings of 9 pairs of endings, and has a work of separation of 2.41 J/m² for this one", "SrBi₂Ta₂O₉ ends, before relaxing and in one cell of its face, in BiO, O at 0.4 Å, O at 0.7 Å, Ta at 1.2 Å (the cut goes through a plane of BiO₃, and leaves it partly filled, with BiO)", "LaZn₅ ends, before relaxing and in one cell of its face, in Zn, LaZn at 1.6 Å"], "other_endings": ["in the same DFT with SrBi₂Ta₂O₉ ending in O, BiO at 1.0 Å, TaO₂ at 1.5 Å, SrO₂ at 1.9 Å (the cut goes through a plane of BiO₃, and leaves it partly filled, with O) and LaZn₅ ending in LaZn, Zn at 1.6 Å, Zn₂ at 2.3 Å, which ranks 0.27 J/m² behind: electron barrier 0.13 eV, hole barrier 3.61 eV, dipole −0.62 eV and work of separation 1.99 J/m², with a bare ionisation energy of 7.33 eV for SrBi₂Ta₂O₉, a bare work function of 3.10 eV for LaZn₅ and La–O nearest across (its joined cell's furthest atom, of La, moved 1.53 Å; less sure, for charge in r²SCAN's own bands, a rearranged joined cell and the start of a reaction or of mixing)", "in the same DFT with LaZn₅ ending in LaZn, Zn at 1.6 Å, Zn₂ at 2.3 Å, which ranks 0.28 J/m² behind: electron barrier 0.14 eV, hole barrier 3.60 eV, dipole −0.16 eV and work of separation 1.97 J/m², with a bare work function of 3.10 eV for LaZn₅ and Zn–O nearest across (its joined cell's furthest atom, of Bi, moved 3.11 Å; less sure, for charge in r²SCAN's own bands, a rearranged joined cell, a rearranged bare slab and the start of a reaction or of mixing)"], "bonding": "shortest distance across 2.01 Å (Zn–O, the film's atom first); contacts within 1.17 times their covalent radii and 0.7 Å of both atoms' shortest: Zn–O 2.9 per nm² at 2.01–2.06 Å, La–O 11.4 per nm² at 2.32–2.76 Å, Zn–Bi 2.9 per nm² at 2.60–2.78 Å", "structure": {"cell_A": [[5.518, 0.0, 0.0], [0.0, 12.683, 0.0], [0.0, 0.0, 50.4]], "symbols": "O Bi O O Ta O Sr O O Ta O O Bi O O Bi O O Ta O O Sr O Ta O O O Bi Bi O O O Ta O Sr O O Ta O O Bi O O Bi O O Ta O O Sr O Ta O O O Bi Bi O O O Ta O Sr O O Ta O O Bi O O Bi O O Ta O O Sr O Ta O O O Bi Bi O O O Ta O Sr O O Ta O O Bi O O Bi O O Ta O O Sr O Ta O O Bi O Zn Zn Zn La Zn Zn Zn Zn Zn La Zn Zn Zn Zn Zn La Zn Zn Zn Zn Zn La Zn Zn Zn Zn Zn La Zn Zn Zn Zn Zn La Zn Zn Zn Zn Zn La Zn Zn Zn Zn Zn La Zn Zn Zn Zn Zn La Zn Zn", "substrate_atoms": 112, "positions_from_the_learned_potential_A": [[4.89, 2.2, 7.62], [0.32, 9.38, 7.95], [5.45, 12.06, 8.46], [3.93, 5.93, 8.62], [0.06, 1.15, 8.89], [1.66, 10.08, 9.35], [3.06, 3.65, 8.86], [4.48, 9.5, 9.5], [0.53, 4.24, 9.36], [5.47, 5.96, 9.6], [0.87, 7.47, 8.76], [1.77, 1.57, 9.73], [2.67, 8.49, 10.41], [4.44, 1.56, 10.33], [1.59, 6.09, 11.06], [5.43, 10.91, 10.93], [4.46, 5.84, 11.26], [2.75, 12.11, 11.44], [2.8, 1.25, 11.47], [2.88, 3.49, 11.51], [1.3, 9.51, 11.91], [0.03, 3.42, 11.86], [3.99, 9.58, 12.02], [2.8, 5.4, 12.32], [1.36, 1.46, 12.74], [4.12, 1.34, 12.97], [3.0, 7.09, 13.23], [5.26, 7.98, 13.24], [2.55, 10.61, 13.37], [0.15, 11.62, 13.41], [1.41, 4.71, 13.56], [4.17, 4.67, 13.72], [0.07, 0.67, 14.15], [1.3, 9.1, 14.57], [2.79, 2.71, 14.62], [4.06, 9.08, 14.68], [0.13, 2.67, 14.84], [0.07, 4.77, 15.06], [0.15, 6.65, 15.13], [1.6, 0.39, 15.39], [2.55, 7.58, 15.53], [4.36, 0.34, 15.62], [1.6, 4.49, 16.31], [5.3, 9.93, 16.4], [4.36, 4.44, 16.54], [2.91, 10.86, 16.8], [2.83, 0.06, 16.87], [2.89, 2.16, 17.09], [1.3, 8.43, 17.25], [0.03, 2.11, 17.31], [4.06, 8.41, 17.36], [2.83, 4.16, 17.78], [1.41, 0.16, 18.21], [4.17, 0.12, 18.37], [2.91, 5.89, 18.52], [5.3, 6.9, 18.56], [2.55, 9.4, 18.77], [0.15, 10.41, 18.81], [1.41, 3.5, 18.96], [4.17, 3.46, 19.12], [0.07, 12.14, 19.55], [1.3, 7.89, 19.97], [2.79, 1.51, 20.02], [4.06, 7.87, 20.08], [0.13, 1.46, 20.24], [0.07, 3.56, 20.46], [0.15, 5.44, 20.53], [1.6, 11.86, 20.79], [2.55, 6.37, 20.93], [4.36, 11.81, 21.02], [1.6, 3.28, 21.71], [5.3, 8.73, 21.8], [4.36, 3.23, 21.94], [2.91, 9.66, 22.2], [2.83, 11.53, 22.27], [2.89, 0.95, 22.49], [1.3, 7.23, 22.65], [0.03, 0.91, 22.71], [4.06, 7.2, 22.76], [2.83, 2.95, 23.18], [1.41, 11.63, 23.61], [4.17, 11.55, 23.83], [2.89, 4.67, 23.91], [5.34, 5.68, 23.85], [2.55, 8.19, 24.19], [0.28, 9.22, 24.43], [1.5, 2.23, 24.44], [4.23, 2.28, 24.46], [0.08, 10.98, 24.99], [1.32, 6.63, 25.31], [2.88, 0.34, 25.44], [4.08, 6.62, 25.39], [0.02, 0.3, 25.67], [0.07, 2.39, 25.83], [0.24, 4.23, 25.85], [1.64, 11.03, 26.33], [2.62, 5.11, 26.26], [4.41, 10.62, 26.55], [1.45, 1.93, 27.3], [5.44, 7.38, 27.06], [4.21, 2.27, 27.21], [2.41, 8.47, 27.25], [2.79, 10.19, 27.62], [3.29, 12.64, 28.28], [1.24, 5.9, 28.01], [0.18, 12.39, 28.13], [4.08, 5.85, 28.02], [2.88, 1.87, 28.56], [1.67, 10.67, 29.08], [2.76, 3.62, 29.42], [4.51, 8.94, 29.8], [1.9, 1.16, 30.16], [4.25, 0.76, 42.78], [1.66, 0.76, 42.77], [0.2, 11.33, 42.41], [2.96, 11.33, 40.82], [0.2, 0.76, 40.66], [0.2, 11.33, 39.23], [1.6, 0.76, 38.45], [4.33, 0.76, 38.44], [2.97, 11.33, 37.69], [0.21, 11.32, 36.17], [2.97, 0.76, 36.17], [2.99, 11.33, 34.48], [4.31, 0.74, 34.01], [1.52, 0.73, 33.93], [0.17, 11.33, 33.02], [2.72, 11.67, 30.86], [5.37, 0.66, 31.68], [0.67, 9.18, 31.76], [4.25, 4.98, 42.78], [1.66, 4.98, 42.77], [0.2, 2.87, 42.41], [2.96, 2.87, 40.82], [0.2, 4.99, 40.66], [0.2, 2.88, 39.23], [1.6, 4.99, 38.45], [4.33, 4.99, 38.44], [2.97, 2.88, 37.69], [0.21, 2.87, 36.17], [2.97, 4.99, 36.17], [2.94, 2.88, 34.76], [4.28, 4.95, 33.88], [1.5, 5.02, 33.84], [0.08, 2.83, 33.13], [2.79, 2.8, 31.71], [0.07, 4.86, 31.58], [5.37, 2.59, 30.2], [4.25, 9.21, 42.78], [1.66, 9.21, 42.77], [0.2, 7.1, 42.41], [2.96, 7.1, 40.82], [0.2, 9.22, 40.66], [0.2, 7.1, 39.23], [1.6, 9.22, 38.45], [4.33, 9.22, 38.44], [2.97, 7.11, 37.69], [0.21, 7.1, 36.17], [2.97, 9.22, 36.17], [2.98, 7.09, 34.42], [4.5, 9.25, 34.1], [1.53, 9.24, 34.06], [5.49, 7.01, 32.92], [2.64, 6.13, 29.82], [3.11, 8.55, 32.14], [5.41, 4.73, 28.99]], "relaxed_positions_A": [[4.89, 2.2, 7.62], [0.32, 9.38, 7.95], [5.45, 12.06, 8.46], [3.93, 5.93, 8.62], [0.06, 1.15, 8.89], [1.66, 10.08, 9.35], [3.06, 3.65, 8.86], [4.48, 9.5, 9.5], [0.53, 4.24, 9.36], [5.47, 5.96, 9.6], [0.87, 7.47, 8.76], [1.77, 1.57, 9.73], [2.67, 8.49, 10.41], [4.44, 1.56, 10.33], [1.59, 6.09, 11.06], [5.43, 10.91, 10.93], [4.46, 5.84, 11.26], [2.75, 12.11, 11.44], [2.8, 1.25, 11.47], [2.88, 3.49, 11.51], [1.3, 9.51, 11.91], [0.03, 3.42, 11.86], [3.99, 9.58, 12.02], [2.8, 5.4, 12.32], [1.36, 1.46, 12.74], [4.12, 1.34, 12.97], [3.0, 7.09, 13.23], [5.26, 7.98, 13.24], [2.55, 10.61, 13.37], [0.15, 11.62, 13.41], [1.41, 4.71, 13.56], [4.17, 4.67, 13.72], [0.07, 0.67, 14.15], [1.3, 9.1, 14.57], [2.79, 2.71, 14.62], [4.06, 9.08, 14.68], [0.13, 2.67, 14.84], [0.07, 4.77, 15.06], [0.15, 6.65, 15.13], [1.6, 0.39, 15.39], [2.55, 7.58, 15.53], [4.36, 0.34, 15.62], [1.6, 4.49, 16.31], [5.3, 9.93, 16.4], [4.36, 4.44, 16.54], [2.91, 10.86, 16.8], [2.83, 0.06, 16.87], [2.89, 2.16, 17.09], [1.3, 8.43, 17.25], [0.03, 2.11, 17.31], [4.06, 8.41, 17.36], [2.83, 4.16, 17.78], [1.41, 0.16, 18.21], [4.17, 0.12, 18.37], [2.91, 5.89, 18.52], [5.3, 6.9, 18.56], [2.55, 9.4, 18.77], [0.15, 10.41, 18.81], [1.41, 3.5, 18.96], [4.17, 3.46, 19.12], [0.07, 12.14, 19.55], [1.3, 7.89, 19.97], [2.79, 1.51, 20.02], [4.06, 7.87, 20.08], [0.13, 1.46, 20.24], [0.07, 3.56, 20.46], [0.15, 5.44, 20.53], [1.6, 11.86, 20.79], [2.55, 6.37, 20.93], [4.36, 11.81, 21.02], [1.6, 3.28, 21.71], [5.3, 8.73, 21.8], [4.36, 3.23, 21.94], [2.91, 9.66, 22.2], [2.83, 11.53, 22.27], [2.89, 0.95, 22.49], [1.3, 7.23, 22.65], [0.03, 0.91, 22.71], [4.06, 7.2, 22.76], [2.83, 2.95, 23.18], [1.41, 11.63, 23.61], [4.17, 11.58, 23.8], [2.88, 4.68, 23.9], [5.34, 5.68, 23.89], [2.56, 8.16, 24.2], [0.22, 9.23, 24.35], [1.49, 2.23, 24.41], [4.22, 2.28, 24.46], [0.07, 10.97, 24.98], [1.32, 6.63, 25.3], [2.86, 0.34, 25.46], [4.05, 6.62, 25.4], [0.02, 0.3, 25.66], [0.07, 2.38, 25.83], [0.22, 4.24, 25.83], [1.61, 11.0, 26.29], [2.61, 5.13, 26.28], [4.37, 10.64, 26.51], [1.49, 1.95, 27.25], [5.42, 7.38, 27.13], [4.25, 2.26, 27.22], [2.37, 8.45, 27.24], [2.76, 10.17, 27.61], [3.26, 12.65, 28.28], [1.24, 5.88, 28.04], [0.15, 12.41, 28.12], [4.08, 5.84, 28.06], [2.88, 1.91, 28.56], [1.66, 10.69, 29.05], [2.77, 3.63, 29.4], [4.58, 9.03, 29.77], [1.92, 1.21, 30.15], [4.25, 0.74, 42.9], [1.67, 0.74, 42.89], [0.2, 11.31, 42.53], [2.97, 11.31, 40.94], [0.2, 0.74, 40.78], [0.2, 11.31, 39.35], [1.6, 0.74, 38.57], [4.34, 0.74, 38.56], [2.97, 11.31, 37.81], [0.21, 11.3, 36.29], [2.97, 0.74, 36.29], [2.98, 11.3, 34.51], [4.27, 0.74, 34.07], [1.53, 0.72, 33.98], [0.19, 11.3, 33.1], [2.74, 11.73, 30.83], [5.39, 0.66, 31.82], [0.69, 9.15, 31.79], [4.25, 4.96, 42.9], [1.67, 4.96, 42.89], [0.2, 2.85, 42.53], [2.97, 2.85, 40.94], [0.2, 4.97, 40.78], [0.2, 2.85, 39.35], [1.6, 4.97, 38.57], [4.34, 4.97, 38.56], [2.97, 2.86, 37.81], [0.21, 2.85, 36.29], [2.97, 4.97, 36.29], [2.93, 2.88, 34.8], [4.3, 4.94, 33.95], [1.51, 5.03, 33.87], [0.1, 2.83, 33.18], [2.82, 2.84, 31.73], [0.11, 4.87, 31.62], [5.44, 2.53, 30.25], [4.25, 9.19, 42.9], [1.67, 9.19, 42.89], [0.2, 7.08, 42.53], [2.97, 7.08, 40.94], [0.2, 9.19, 40.78], [0.2, 7.08, 39.35], [1.6, 9.2, 38.57], [4.34, 9.19, 38.56], [2.97, 7.08, 37.81], [0.21, 7.08, 36.29], [2.97, 9.2, 36.29], [2.99, 7.07, 34.47], [4.49, 9.22, 34.14], [1.55, 9.19, 34.1], [5.4, 7.0, 32.97], [2.65, 6.2, 29.85], [3.16, 8.63, 32.13], [5.41, 4.67, 29.02]], "largest_force_eV_per_A": 0.048}, "notes_on_the_results": {"warnings": ["SrBi₂Ta₂O₉'s bare levels, and so the dipole, are those of its partly filled plane, and may be far from a real surface's. So may the line-up, where the crystals hardly bond.", "The Fermi level has reached r²SCAN's own conduction band, whose carriers hold it back, so the barriers are less sure. The edges are read just behind the relaxed atoms.", "The joined cell has rearranged, moving an atom of Bi in SrBi₂Ta₂O₉ by 2.9 Å and an atom of Zn in LaZn₅ by 3.0 Å, and another search could end elsewhere.", "The crystals have begun to react or mix, and the values include that. These atoms have lost at least half of their shortest bonds to their own crystal, and are bonded to the other: 1 Bi of SrBi₂Ta₂O₉ (from O to Zn) and 1 La of LaZn₅ (from Zn to O).", "Alone, the slab of SrBi₂Ta₂O₉ has rearranged, moving an atom of O by 1.2 Å. Its bare levels are that slab's, and the work is measured against it."]}, "run_times": ["structure search with the learned potential PET-MAD and D3 (166 atoms): 881 s on 16 vCPUs (Intel Xeon).", "r²SCAN+rVV10 potentials and edges of a bulk crystal in our DFT code (28 atoms): 16 s on 16 vCPUs (AMD EPYC).", "HSE06 band edges of a bulk crystal in our DFT code (28 atoms): 33 s on 60 vCPUs (AMD EPYC).", "r²SCAN+rVV10 relaxation of a slab in our DFT code, 7 runs (54 to 166 atoms): 92 to 874 s each on 16 vCPUs (Intel Xeon).", "r²SCAN+rVV10 single point of a slab in our DFT code, 3 runs (166 atoms): 252 to 378 s each on 60 vCPUs (AMD EPYC).", "r²SCAN+rVV10 single point of a slab in our DFT code, 4 runs (54 to 112 atoms): 128 to 629 s each on 16 vCPUs (AMD EPYC, Intel Xeon)."]}